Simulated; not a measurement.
{"series": "On Ni(111) with an adatom, one Ni atom takes 2 Cl and then 1 of a neutral base", "what_changes": "the ligand", "about": "These values are gathered from the members' own records, and the series may have further members that aren't given here. A pair of members is compared in the methods that have both. The methods disagree on it if two put it in opposite orders, each by more than any stated margin, and it's otherwise too close to tell if one is within that margin. Signs are counted likewise. A percentage is null where the mean size is within the margin. Agreement between methods doesn't show that they're right.", "quantities": [{"quantity": "the energy to take up the last ligand, in eV", "methods_and_checks": ["A model of a step in thermal atomic layer etching. Materials and reagents are varied systematically, so this pair needn't be a known or workable etch. Each value is the energy of its equation's right side less the left, so a large positive one is a very unfavourable step. What isn't in square brackets is a gas. Each gas is the one written molecule, though some would condense or form dimers, as those of Al and Ga do strongly. Plane-wave PAW DFT, with no zero-point terms. Learned potentials proposed the structures, r²SCAN+rVV10 converged them, and any other method is a single point on those. RPBE has no dispersion term, so can put a state that dispersion binds, as it does a large adsorbed molecule, far too high. This sort of step hasn't been checked against measurements on surfaces."], "members": [{"member": "CO", "note": "[Ni with 2 Cl] + CO → [Ni with 2 Cl and 1 CO]. No carbonyl was checked against measurements, and these methods may all bind CO far too strongly. The hybrids bind two CO to gaseous CoCl₂, NiCl₂ and CuCl 24 to 59% more weakly than r²SCAN+rVV10 does. By a learned potential, the surface with 2 Cl and 1 CO on its Ni atom is metastable by about 0.3 eV.", "r²SCAN+rVV10": -1.87, "rev-vdW-DF2": -1.58, "RPBE": -0.83}, {"member": "NH₃", "note": "[Ni with 2 Cl] + NH₃ → [Ni with 2 Cl and 1 NH₃]. By a learned potential, the surface with 2 Cl and 1 NH₃ on its Ni atom is metastable by about 0.3 eV.", "r²SCAN+rVV10": -1.12, "rev-vdW-DF2": -0.93, "RPBE": -0.44}, {"member": "N₂H₄", "note": "[Ni with 2 Cl] + N₂H₄ → [Ni with 2 Cl and 1 N₂H₄].", "r²SCAN+rVV10": -1.74, "rev-vdW-DF2": -1.46, "RPBE": -0.52}, {"member": "PMe₃", "note": "[Ni with 2 Cl] + PMe₃ → [Ni with 2 Cl and 1 PMe₃]. PMe₃ is trimethylphosphine. By a learned potential, the surface with 2 Cl and 1 PMe₃ on its Ni atom is metastable by about 1.1 eV. Its own record lists a doubt.", "r²SCAN+rVV10": -1.94, "rev-vdW-DF2": -1.73, "RPBE": -0.72}, {"member": "TMEDA", "note": "No reliable value was found."}, {"member": "py", "note": "[Ni with 2 Cl] + pyridine → [Ni with 2 Cl and 1 py]. A ligand's carbon atoms bond to the terrace. py is pyridine. By a learned potential, the surface with 2 Cl and 1 py on its Ni atom is metastable by about 0.5 eV.", "r²SCAN+rVV10": -2.21, "rev-vdW-DF2": -1.68, "RPBE": 0.27}], "agreement": {"margin": 0.03, "rev-vdW-DF2 against r²SCAN+rVV10": {"on_each_member's_sign": {"agree": 5, "disagree": 0}, "on_each_pair's_order": {"agree": 9, "disagree": 1}, "mean_difference": 0.3, "mean_absolute_difference_as_percent_of_the_mean_size": 16.9, "mean_absolute_difference_in_changes_between_members_as_percent_of_their_mean_size": 31.9}, "RPBE against r²SCAN+rVV10": {"on_each_member's_sign": {"agree": 4, "disagree": 1}, "on_each_pair's_order": {"agree": 5, "disagree": 5}, "mean_difference": 1.33, "mean_absolute_difference_as_percent_of_the_mean_size": 74.8, "mean_absolute_difference_in_changes_between_members_as_percent_of_their_mean_size": 158.8}}}, {"quantity": "the energy for the atom to leave with its ligands, in eV", "methods_and_checks": ["A model of a step in thermal atomic layer etching. Materials and reagents are varied systematically, so this pair needn't be a known or workable etch. Each value is the energy of its equation's right side less the left, so a large positive one is a very unfavourable step. What isn't in square brackets is a gas. Each gas is the one written molecule, though some would condense or form dimers, as those of Al and Ga do strongly. Plane-wave PAW DFT, with no zero-point terms. Learned potentials proposed the structures, r²SCAN+rVV10 converged them, and any other method is a single point on those. RPBE has no dispersion term, so can put a state that dispersion binds, as it does a large adsorbed molecule, far too high. This sort of step hasn't been checked against measurements on surfaces."], "members": [{"member": "CO", "note": "[Ni with 2 Cl and 1 CO] → [flat surface] + NiCl₂(CO). No carbonyl was checked against measurements, and these methods may all bind CO far too strongly. The hybrids bind two CO to gaseous CoCl₂, NiCl₂ and CuCl 24 to 59% more weakly than r²SCAN+rVV10 does. In r²SCAN+rVV10 another spin of NiCl₂(CO) lies within 0.3 eV, which the other methods didn't calculate and may prefer. By a learned potential, the surface with 2 Cl and 1 CO on its Ni atom is metastable by about 0.3 eV.", "r²SCAN+rVV10": 4.33, "rev-vdW-DF2": 3.92, "RPBE": 2.13}, {"member": "NH₃", "note": "[Ni with 2 Cl and 1 NH₃] → [flat surface] + NiCl₂(NH₃). By a learned potential, the surface with 2 Cl and 1 NH₃ on its Ni atom is metastable by about 0.3 eV.", "r²SCAN+rVV10": 3.14, "rev-vdW-DF2": 3.07, "RPBE": 1.54}, {"member": "N₂H₄", "note": "[Ni with 2 Cl and 1 N₂H₄] → [flat surface] + NiCl₂(N₂H₄).", "r²SCAN+rVV10": 3.66, "rev-vdW-DF2": 3.49, "RPBE": 1.59}, {"member": "PMe₃", "note": "[Ni with 2 Cl and 1 PMe₃] → [flat surface] + NiCl₂(PMe₃). In r²SCAN+rVV10 another spin of NiCl₂(PMe₃) lies within 0.3 eV, which the other methods didn't calculate and may prefer. By a learned potential, the surface with 2 Cl and 1 PMe₃ on its Ni atom is metastable by about 1.1 eV. Its own record lists a doubt.", "r²SCAN+rVV10": 3.55, "rev-vdW-DF2": 2.98, "RPBE": 1.3}, {"member": "TMEDA", "note": "No reliable value was found."}, {"member": "py", "note": "[Ni with 2 Cl and 1 py] → [flat surface] + NiCl₂(py). A ligand's carbon atoms bond to the terrace. By a learned potential, the surface with 2 Cl and 1 py on its Ni atom is metastable by about 0.5 eV.", "r²SCAN+rVV10": 4.07, "rev-vdW-DF2": 3.67, "RPBE": 0.8}], "agreement": {"margin": 0.03, "rev-vdW-DF2 against r²SCAN+rVV10": {"on_each_member's_sign": {"agree": 5, "disagree": 0}, "on_each_pair's_order": {"agree": 9, "disagree": 1}, "mean_difference": -0.324, "mean_absolute_difference_as_percent_of_the_mean_size": 8.6, "mean_absolute_difference_in_changes_between_members_as_percent_of_their_mean_size": 42.8}, "RPBE against r²SCAN+rVV10": {"on_each_member's_sign": {"agree": 5, "disagree": 0}, "on_each_pair's_order": {"agree": 6, "disagree": 4}, "mean_difference": -2.28, "mean_absolute_difference_as_percent_of_the_mean_size": 60.7, "mean_absolute_difference_in_changes_between_members_as_percent_of_their_mean_size": 121.4}}}, {"quantity": "the energy of the whole removal from this site, in eV", "methods_and_checks": ["A model of a step in thermal atomic layer etching. Materials and reagents are varied systematically, so this pair needn't be a known or workable etch. Each value is the energy of its equation's right side less the left, so a large positive one is a very unfavourable step. What isn't in square brackets is a gas. Each gas is the one written molecule, though some would condense or form dimers, as those of Al and Ga do strongly. Plane-wave PAW DFT, with no zero-point terms. Learned potentials proposed the structures, r²SCAN+rVV10 converged them, and any other method is a single point on those. RPBE has no dispersion term, so can put a state that dispersion binds, as it does a large adsorbed molecule, far too high. This sort of step hasn't been checked against measurements on surfaces."], "members": [{"member": "CO", "note": "[surface] + 2 HCl + CO → [flat surface] + NiCl₂(CO) + H₂. No carbonyl was checked against measurements, and these methods may all bind CO far too strongly. The hybrids bind two CO to gaseous CoCl₂, NiCl₂ and CuCl 24 to 59% more weakly than r²SCAN+rVV10 does. In r²SCAN+rVV10 another spin of NiCl₂(CO) lies within 0.3 eV, which the other methods didn't calculate and may prefer.", "r²SCAN+rVV10": -1.1, "rev-vdW-DF2": -0.57, "RPBE": -0.72}, {"member": "NH₃", "note": "[surface] + 2 HCl + NH₃ → [flat surface] + NiCl₂(NH₃) + H₂.", "r²SCAN+rVV10": -1.53, "rev-vdW-DF2": -0.76, "RPBE": -0.92}, {"member": "N₂H₄", "note": "[surface] + 2 HCl + N₂H₄ → [flat surface] + NiCl₂(N₂H₄) + H₂.", "r²SCAN+rVV10": -1.63, "rev-vdW-DF2": -0.87, "RPBE": -0.95}, {"member": "PMe₃", "note": "[surface] + 2 HCl + PMe₃ → [flat surface] + NiCl₂(PMe₃) + H₂. In r²SCAN+rVV10 another spin of NiCl₂(PMe₃) lies within 0.3 eV, which the other methods didn't calculate and may prefer. Its own record lists a doubt.", "r²SCAN+rVV10": -1.94, "rev-vdW-DF2": -1.65, "RPBE": -1.45}, {"member": "TMEDA", "note": "[surface] + 2 HCl + TMEDA → [flat surface] + NiCl₂(TMEDA) + H₂.", "r²SCAN+rVV10": -2.71, "rev-vdW-DF2": -1.68, "RPBE": -1.35}, {"member": "py", "note": "[surface] + 2 HCl + pyridine → [flat surface] + NiCl₂(py) + H₂.", "r²SCAN+rVV10": -1.69, "rev-vdW-DF2": -0.91, "RPBE": -0.95}], "agreement": {"margin": 0.03, "rev-vdW-DF2 against r²SCAN+rVV10": {"on_each_member's_sign": {"agree": 6, "disagree": 0}, "on_each_pair's_order": {"agree": 14, "disagree": 0, "too_close_to_tell": 1}, "mean_difference": 0.693, "mean_absolute_difference_as_percent_of_the_mean_size": 39.2, "mean_absolute_difference_in_changes_between_members_as_percent_of_their_mean_size": 47.8}, "RPBE against r²SCAN+rVV10": {"on_each_member's_sign": {"agree": 6, "disagree": 0}, "on_each_pair's_order": {"agree": 11, "disagree": 1, "too_close_to_tell": 3}, "mean_difference": 0.71, "mean_absolute_difference_as_percent_of_the_mean_size": 40.2, "mean_absolute_difference_in_changes_between_members_as_percent_of_their_mean_size": 61.2}}}, {"quantity": "the energy of the whole removal from the bulk crystal, in eV", "methods_and_checks": ["A model of a step in thermal atomic layer etching. Materials and reagents are varied systematically, so this pair needn't be a known or workable etch. Each value is the energy of its equation's right side less the left, so a large positive one is a very unfavourable step. What isn't in square brackets is a gas. Each gas is the one written molecule, though some would condense or form dimers, as those of Al and Ga do strongly. Plane-wave PAW DFT, with no zero-point terms. Learned potentials proposed the structures, r²SCAN+rVV10 converged them, and any other method is a single point on those. RPBE has no dispersion term, so can put a state that dispersion binds, as it does a large adsorbed molecule, far too high. This sort of step hasn't been checked against measurements on surfaces."], "members": [{"member": "CO", "note": "[Ni's share of the crystal] + 2 HCl + CO → NiCl₂(CO) + H₂. No carbonyl was checked against measurements, and these methods may all bind CO far too strongly. The hybrids bind two CO to gaseous CoCl₂, NiCl₂ and CuCl 24 to 59% more weakly than r²SCAN+rVV10 does. In r²SCAN+rVV10 another spin of NiCl₂(CO) lies within 0.3 eV, which the other methods didn't calculate and may prefer.", "r²SCAN+rVV10": 0.21, "rev-vdW-DF2": 0.57, "RPBE": 0.28}, {"member": "NH₃", "note": "[Ni's share of the crystal] + 2 HCl + NH₃ → NiCl₂(NH₃) + H₂.", "r²SCAN+rVV10": -0.23, "rev-vdW-DF2": 0.38, "RPBE": 0.08}, {"member": "N₂H₄", "note": "[Ni's share of the crystal] + 2 HCl + N₂H₄ → NiCl₂(N₂H₄) + H₂.", "r²SCAN+rVV10": -0.33, "rev-vdW-DF2": 0.27, "RPBE": 0.04}, {"member": "PMe₃", "note": "[Ni's share of the crystal] + 2 HCl + PMe₃ → NiCl₂(PMe₃) + H₂. In r²SCAN+rVV10 another spin of NiCl₂(PMe₃) lies within 0.3 eV, which the other methods didn't calculate and may prefer. Its own record lists a doubt.", "r²SCAN+rVV10": -0.63, "rev-vdW-DF2": -0.51, "RPBE": -0.45}, {"member": "TMEDA", "note": "[Ni's share of the crystal] + 2 HCl + TMEDA → NiCl₂(TMEDA) + H₂.", "r²SCAN+rVV10": -1.4, "rev-vdW-DF2": -0.54, "RPBE": -0.35}, {"member": "py", "note": "[Ni's share of the crystal] + 2 HCl + pyridine → NiCl₂(py) + H₂.", "r²SCAN+rVV10": -0.39, "rev-vdW-DF2": 0.23, "RPBE": 0.05}], "agreement": {"margin": 0.03, "rev-vdW-DF2 against r²SCAN+rVV10": {"on_each_member's_sign": {"agree": 3, "disagree": 3}, "on_each_pair's_order": {"agree": 14, "disagree": 0, "too_close_to_tell": 1}, "mean_difference": 0.528, "mean_absolute_difference_as_percent_of_the_mean_size": 99.4, "mean_absolute_difference_in_changes_between_members_as_percent_of_their_mean_size": 48.2}, "RPBE against r²SCAN+rVV10": {"on_each_member's_sign": {"agree": 3, "disagree": 3}, "on_each_pair's_order": {"agree": 12, "disagree": 1, "too_close_to_tell": 2}, "mean_difference": 0.403, "mean_absolute_difference_as_percent_of_the_mean_size": 75.9, "mean_absolute_difference_in_changes_between_members_as_percent_of_their_mean_size": 61.7}}}]}